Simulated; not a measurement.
{"series": "Adsorption of BCl3 on H-ended Ge", "what_changes": "the face", "about": "These values are gathered from the members' own records, and the series may have further members that aren't given here. A pair of members is compared in the methods that have both. The methods disagree on it if two put it in opposite orders, each by more than any stated margin, and it's otherwise too close to tell if one is within that margin. Signs are counted likewise. A percentage is null where the mean size is within the margin. Agreement between methods doesn't show that they're right.", "quantities": [{"quantity": "adsorption energy, in eV", "methods_and_checks": ["Plane-wave PAW DFT, with one adsorbate in a periodic slab's cell. A learned potential proposed the poses, r²SCAN+rVV10 relaxed the best, and the other functionals took its lowest structure, which they relaxed again on metals and left as it was elsewhere, so another form may be lower in them. Each value is for the lowest structure found in which the adsorbate stays whole, counted from the clean slab and the free adsorbate, and is negative for binding. A member that reacted in every start, or in effect in its lowest structure, is missing. Reactions weren't searched for and no barrier was calculated, so a member with no remark on a lower product may be only metastable too. Members can also differ in their cell, as each one's coverage shows, and unlike surfaces in their slab's thickness and in how fully they're ended."], "members": [{"member": "Ge(100)-(2×1), with one H on each dimer atom", "note": "0.8 per nm²; B bonded to the surface's H at 1.44 Å; its class is unchecked against measurements", "r²SCAN+rVV10": -0.29, "rev-vdW-DF2": -0.29, "RPBE-D3": -0.32, "HSE06-D3": -0.42, "ωB97M-V": -0.24}, {"member": "Ge(110), with one H on each top Ge atom", "note": "0.7 per nm²; no bond to the surface; its class is unchecked against measurements", "r²SCAN+rVV10": -0.28, "rev-vdW-DF2": -0.27, "RPBE-D3": -0.29, "HSE06-D3": -0.37, "ωB97M-V": -0.33}, {"member": "Ge(111), with one H on each top Ge atom", "note": "0.8 per nm²; no bond to the surface; its class is unchecked against measurements", "r²SCAN+rVV10": -0.25, "rev-vdW-DF2": -0.24, "RPBE-D3": -0.25, "HSE06-D3": -0.36, "ωB97M-V": -0.31}], "agreement": {"margin": 0.05, "all methods": {"on_each_member's_sign": {"agree": 3, "disagree": 0}, "on_each_pair's_order": {"agree": 0, "disagree": 1, "too_close_to_tell": 2}}, "rev-vdW-DF2 against r²SCAN+rVV10": {"on_each_member's_sign": {"agree": 3, "disagree": 0}, "on_each_pair's_order": {"agree": 0, "disagree": 0, "too_close_to_tell": 3}, "mean_difference": 0.00667, "mean_absolute_difference_as_percent_of_the_mean_size": 2.4, "mean_absolute_difference_in_changes_between_members_as_percent_of_their_mean_size": null}, "RPBE-D3 against r²SCAN+rVV10": {"on_each_member's_sign": {"agree": 3, "disagree": 0}, "on_each_pair's_order": {"agree": 0, "disagree": 0, "too_close_to_tell": 3}, "mean_difference": -0.0133, "mean_absolute_difference_as_percent_of_the_mean_size": 4.9, "mean_absolute_difference_in_changes_between_members_as_percent_of_their_mean_size": null}, "HSE06-D3 against r²SCAN+rVV10": {"on_each_member's_sign": {"agree": 3, "disagree": 0}, "on_each_pair's_order": {"agree": 0, "disagree": 0, "too_close_to_tell": 3}, "mean_difference": -0.11, "mean_absolute_difference_as_percent_of_the_mean_size": 40.2, "mean_absolute_difference_in_changes_between_members_as_percent_of_their_mean_size": null}, "ωB97M-V against r²SCAN+rVV10": {"on_each_member's_sign": {"agree": 3, "disagree": 0}, "on_each_pair's_order": {"agree": 0, "disagree": 0, "too_close_to_tell": 3}, "mean_difference": -0.02, "mean_absolute_difference_as_percent_of_the_mean_size": 19.5, "mean_absolute_difference_in_changes_between_members_as_percent_of_their_mean_size": null}}}]}